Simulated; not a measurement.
{"formula": "Sr2PdHfO6", "space_group": "P2_1/c", "property": "Bader charges", "method": {"name": "r²SCAN, with Bader's analysis of the density", "program": "our DFT code", "known_error": "In our tests on over 100 crystals, our DFT code's and VASP's mean charges of an element differed by 0.01 e in the median, and by about 0.3 e at most, in perchlorates, where our DFT code's match a calculation with all the electrons."}, "notes": ["A Bader charge is not an oxidation state: in a salt it's usually smaller, and in an alloy it also counts how the atoms share the space.", "Our own script averages the atoms' charges, and gives any maximum of the density on a bond between two like atoms of a non-metal or metalloid to those atoms.", "The values leave out spin–orbit coupling.", "The remaining notes are on the crystal's structure and ground state.", "In our tests on compounds of Rh, Ir, Pd, Pt or Au with oxygen or a halogen, the gap in r²SCAN was typically 30 to 50% narrower than HSE06's, which may itself be too wide."], "structure": {"cell": {"a": 5.676, "b": 5.649, "c": 9.799, "beta": 125.29}, "sites": [["Sr", "4e", 0.2455, 0.0182, 0.749], ["Pd", "2a", 0, 0, 0], ["Hf", "2d", 0.5, 0, 0.5], ["O", "4e", 0.1927, 0.2285, 0.4714], ["O", "4e", 0.2412, 0.7218, 0.4706], ["O", "4e", 0.3019, 0.0061, 0.2463]], "relaxed_in": "r²SCAN", "starting_structure": "a guess, made by putting other elements into another crystal's structure, and relaxing or resizing it with learned potentials"}, "values": {"mean_charges_e": {"Sr": 1.63, "Pd": 1.56, "Hf": 2.64, "O": -1.24}, "mean_basin_volumes_Å3": {"Sr": 15.9, "Pd": 10.5, "Hf": 9.6, "O": 12.7}}, "ground_state": {"method": "r²SCAN", "program": "our DFT code", "energy_above_hull_meV_per_atom": 0, "magnetic_order": "none"}, "run_times": {"this_property": ["Our DFT code, r²SCAN single point with Bader charges (20 atoms, 150 k-points): 14 s on 16 vCPUs (AMD EPYC)."]}}